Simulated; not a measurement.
{"material": "P6₃/mmc InSe(0001) on P-4m2 AlInP₂(100) [zincblende (110)]", "family": "junctions of semiconductors and insulators", "design": {"substrate": "AlInP2", "film": "InSe", "fit": 1}, "method": "One abrupt interface between two stoichiometric slabs in vacuum, at 0 K, with the film strained to the substrate. Indices are on the axes of each space group's standard setting. Each crystal was relaxed beforehand in r²SCAN+rVV10 in VASP. The learned potential PET-MAD ranked its faces and endings, and with D3 chose the arrangement, and but for magnetic metals and some other magnets set the film's thinning and inner displacements and each slab's far face, which DFT holds as they are. r²SCAN+rVV10 in our DFT code (PAW, 480 eV, dipole correction) relaxed up to 6 Å on each side of the interface, and the same atoms of each slab alone, for up to three pairs of endings. The values are those of the pair with the highest work of separation less the cost of its two cuts, which is the potential's less what the bare slabs gain in DFT. Band edges are those of the unstrained bulk crystals in HSE06, plus any spin–orbit shift from r²SCAN in VASP, lined up by the atoms' potentials in each slab's middle, and followed to the interface along any field there.", "check_against_measurements": {"summary": "The valence offsets were compared with published measurements on 103 pairs, whatever face was measured, and the conduction offsets on 40, many of them derived from measured gaps. They were 0.91 and 0.93 eV off (root mean square). Half of the valence offsets were within 0.38 eV, but 19 missed by over 1 eV, and the worst by 3.9 eV. Sorted afterwards, those with a face that is said to be made neutral by a partly filled plane, or with a warning of a field, did no better than predicting no change, and those with a gap of over 6 eV were about 1.2 eV off. The work and the dipole are unchecked. About a fifth of the library was added after this comparison: most of its magnets, ordered alloys and semimetals, every crystal of over 24 atoms, and those with Pr, Nd or a noble gas.", "properties": {"valence offset": {"bar": "missed, with a mean error in a change of 0.92 eV, against a bar of 0.35 and 1.76 for predicting no change", "least_change_taken_as_resolved": "0.95 eV"}, "conduction offset": {"bar": "missed, with a mean error in a change of 0.70 eV, against a bar of 0.35 and 1.42 for predicting no change", "least_change_taken_as_resolved": "0.95 eV"}}}, "warnings": ["Under this face, AlInP₂'s ordered cell has planes with unlike shares of In and Al, where a random alloy's are alike. So its bare levels and the values belong to this ordering and ending, and needn't be the alloy's.", "AlInP₂ is a small ordered cell, which stands for a crystal whose mixed atoms are usually disordered. Its gap and band edges may differ from a random one's by a few tenths of an eV.", "Nothing tests how far the two crystals would react in time, or whether this interface could be grown. Other faces, endings or oxygen contents can give very different values."], "substrate": {"formula": "AlInP2", "space_group": "P-4m2", "lattice_lengths_A": [4.0, 4.0, 5.688], "face": "(100)", "cells_in_the_ending": 1, "outer_planes_before_relaxing": "InP, AlP at 2.0 Å", "on_the_relaxed_bare_face": "each element's outermost atom lies at a depth of 0.0 Å for P, 0.6 Å for In and 2.1 Å for Al", "hse06_gap_eV": 2.19, "r2scan_rvv10_gap_without_spin_orbit_coupling_eV": 1.84, "spin_orbit_coupling_included": true, "bare_ionisation_energy_eV": 5.78, "bare_electron_affinity_eV": 3.59}, "film": {"formula": "InSe", "space_group": "P6_3/mmc", "lattice_lengths_A": [4.026, 4.026, 16.911], "face": "(0001)", "cells_in_the_ending": 1, "outer_planes_before_relaxing": "Se, In at 1.3 Å", "on_the_relaxed_bare_face": "each element's outermost atom lies at a depth of 0.0 Å for Se and 1.3 Å for In", "note": "The lattice lengths are the unstrained crystal's, and the bare levels the strained film's.", "hse06_gap_eV": 1.12, "r2scan_rvv10_gap_without_spin_orbit_coupling_eV": 0.81, "spin_orbit_coupling_included": true, "bare_ionisation_energy_eV": 5.67, "bare_electron_affinity_eV": 4.55}, "fit": "10 cells of InSe(0001) on 6 of AlInP₂(100), with [1-100] along [011], in 136.5 Å² and 240 atoms; the film is strained by −0.2% and −2.5% in the plane and +1.0% along its normal", "values": {"valence_offset_eV": 0.04, "conduction_offset_eV": -1.02, "work_of_separation_J_per_m2": 0.21, "shortest_distance_across_A": 3.38, "interface_dipole_eV": -0.06, "alignment": "between types I and II, as the two valence edges are nearly level"}, "standard_errors": {}, "definitions": {"valence_offset_eV": "The film's valence edge less the substrate's.", "conduction_offset_eV": "The film's conduction edge less the substrate's.", "work_of_separation_J_per_m2": "The energy to part the interface into two relaxed slabs, with the film still strained.", "shortest_distance_across_A": "The shortest distance between an atom of the substrate and one of the film.", "interface_dipole_eV": "How far joining raises the film's levels against the substrate's, from where a common vacuum level puts them."}, "search": ["the learned potential PET-MAD, with D3's dispersion, relaxed 32 placings of 2 pairs of endings, and has a work of separation of 0.22 J/m² for this one", "AlInP₂ ends, before relaxing and in one cell of its face, in InP, AlP at 2.0 Å", "InSe ends, before relaxing and in one cell of its face, in Se, In at 1.3 Å", "AlInP₂'s indices are on its ordered cell's axes, and its (100) is the (110) face of its parent zincblende"], "other_endings": ["in the same DFT with AlInP₂ ending in AlP, InP at 2.0 Å, which ranks 0.02 J/m² behind: valence offset +0.25 eV, conduction offset −0.81 eV, dipole −0.02 eV and work of separation 0.19 J/m², with a bare ionisation energy of 5.94 eV for AlInP₂ and Se–P nearest across (its joined cell's furthest atom, of Al, moved 0.57 Å)"], "bonding": "shortest distance across 3.38 Å (Se–P, the film's atom first); contacts within 1.17 times their covalent radii and 0.7 Å of both atoms' shortest: none", "structure": {"cell_A": [[4.0, 5.688, 0.0], [-15.998, 11.376, 0.0], [0.0, 0.0, 57.6]], "symbols": "Al P In P Al P In P Al P In P Al P In P Al P In P Al P In P Al P In P Al P In P Al P In P Al P In P Al P In P Al P In P Al P In P Al P In P Al P In P Al P In P Al P In P Al P In P Al P In P Al P In P Al P In P Al P In P Al P In P Al P In P Al P In P Al P In P Al P In P Al P In P Al P In P Al P In P Se In In Se Se In In Se Se In In Se Se In In Se Se In In Se Se In In Se Se In In Se Se In In Se Se In In Se Se In In Se Se In In Se Se In In Se Se In In Se Se In In Se Se In In Se Se In In Se Se In In Se Se In In Se Se In In Se Se In In Se Se In In Se Se In In Se Se In In Se Se In In Se Se In In Se Se In In Se Se In In Se Se In In Se Se In In Se Se In In Se", "substrate_atoms": 120, "positions_from_the_learned_potential_A": [[-10.0, 13.85, 7.5], [-12.0, 12.82, 6.83], [-12.0, 11.4, 8.95], [-10.0, 15.54, 9.12], [-10.0, 14.2, 11.1], [-12.0, 12.9, 11.04], [-12.0, 11.38, 13.07], [-10.0, 15.51, 13.07], [-10.0, 14.22, 15.07], [-12.0, 12.93, 15.07], [-12.0, 11.38, 17.07], [-10.0, 15.51, 17.07], [-10.0, 14.22, 19.07], [-12.0, 12.93, 19.07], [-12.0, 11.37, 21.06], [-10.0, 15.48, 21.08], [-10.0, 14.21, 23.13], [-12.01, 12.92, 23.1], [-12.03, 11.01, 24.73], [-10.01, 15.32, 25.21], [-6.0, 8.16, 7.5], [-8.0, 7.14, 6.83], [-8.0, 5.71, 8.95], [-6.0, 9.85, 9.12], [-6.0, 8.52, 11.1], [-8.0, 7.21, 11.04], [-4.0, 11.38, 13.07], [-6.0, 9.83, 13.07], [-6.0, 8.53, 15.07], [-8.0, 7.24, 15.07], [-4.0, 11.38, 17.07], [-6.0, 9.83, 17.07], [-6.0, 8.53, 19.07], [-8.0, 7.24, 19.07], [-4.0, 11.36, 21.05], [-6.0, 9.8, 21.07], [-6.01, 8.51, 23.1], [-8.02, 7.23, 23.08], [-4.02, 10.98, 24.67], [-6.02, 9.61, 25.19], [-10.0, 8.16, 7.5], [-8.0, 12.82, 6.83], [-8.0, 11.4, 8.95], [-10.0, 9.85, 9.12], [-10.0, 8.52, 11.1], [-8.0, 12.9, 11.04], [-8.0, 11.38, 13.07], [-10.0, 9.83, 13.07], [-10.0, 8.53, 15.07], [-8.0, 12.93, 15.07], [-8.0, 11.38, 17.07], [-10.0, 9.83, 17.07], [-10.0, 8.53, 19.07], [-8.0, 12.93, 19.07], [-8.0, 11.37, 21.05], [-10.01, 9.81, 21.06], [-10.02, 8.53, 23.1], [-8.01, 12.91, 23.09], [-8.02, 10.98, 24.69], [-10.04, 9.64, 25.17], [-2.0, 8.16, 7.5], [-4.0, 7.14, 6.83], [-4.0, 5.71, 8.95], [-2.0, 9.85, 9.12], [-2.0, 8.52, 11.1], [-4.0, 7.21, 11.04], [-4.0, 5.69, 13.07], [-2.0, 9.83, 13.07], [-2.0, 8.53, 15.07], [-4.0, 7.24, 15.07], [-4.0, 5.69, 17.07], [-2.0, 9.83, 17.07], [-2.0, 8.53, 19.07], [-4.0, 7.24, 19.07], [-3.99, 5.68, 21.05], [-2.0, 9.81, 21.07], [-1.99, 8.54, 23.11], [-3.99, 7.24, 23.08], [-3.97, 5.3, 24.65], [-1.99, 9.68, 25.17], [-14.0, 13.85, 7.5], [-0.0, 1.45, 6.83], [0.0, 0.02, 8.95], [2.0, 4.16, 9.12], [-14.0, 14.2, 11.1], [0.0, 1.53, 11.04], [0.0, 0.0, 13.07], [2.0, 4.14, 13.07], [2.0, 2.84, 15.07], [0.0, 1.55, 15.07], [0.0, 0.0, 17.07], [2.0, 4.14, 17.07], [2.0, 2.84, 19.07], [0.0, 1.55, 19.07], [-11.99, 17.05, 21.05], [2.0, 4.11, 21.08], [2.0, 2.84, 23.13], [0.01, 1.53, 23.08], [-12.0, 16.67, 24.67], [2.0, 3.94, 25.22], [-2.0, 2.47, 7.5], [-0.0, 7.14, 6.83], [0.0, 5.71, 8.95], [-2.0, 4.16, 9.12], [-2.0, 2.83, 11.1], [0.0, 7.21, 11.04], [0.0, 5.69, 13.07], [-2.0, 4.14, 13.07], [-2.0, 2.84, 15.07], [0.0, 7.24, 15.07], [0.0, 5.69, 17.07], [-2.0, 4.14, 17.07], [-2.0, 2.84, 19.07], [0.0, 7.24, 19.07], [0.01, 5.68, 21.06], [-2.0, 4.12, 21.07], [-1.98, 2.84, 23.09], [0.01, 7.23, 23.1], [0.02, 5.32, 24.72], [-1.98, 3.94, 25.17], [-11.95, 15.42, 50.77], [-9.66, 15.24, 49.47], [-9.66, 15.24, 46.68], [-11.94, 15.41, 45.38], [-9.66, 15.24, 42.23], [-11.94, 15.42, 40.93], [-11.94, 15.42, 38.14], [-9.66, 15.24, 36.84], [-11.95, 15.42, 33.69], [-9.66, 15.25, 32.37], [-9.63, 15.24, 29.55], [-11.95, 15.43, 28.32], [-8.75, 13.14, 50.77], [-6.46, 12.96, 49.47], [-6.46, 12.96, 46.68], [-8.74, 13.14, 45.38], [-6.46, 12.97, 42.23], [-8.74, 13.15, 40.93], [-8.74, 13.15, 38.14], [-6.46, 12.97, 36.84], [-8.75, 13.15, 33.69], [-6.47, 12.97, 32.41], [-6.45, 13.0, 29.64], [-8.68, 13.15, 28.24], [-12.35, 11.43, 50.77], [-10.06, 11.26, 49.47], [-10.06, 11.26, 46.68], [-12.34, 11.43, 45.38], [-10.06, 11.26, 42.23], [-12.34, 11.44, 40.93], [-12.34, 11.44, 38.14], [-10.06, 11.26, 36.84], [-12.35, 11.44, 33.69], [-10.07, 11.27, 32.39], [-10.02, 11.3, 29.59], [-12.3, 11.46, 28.25], [-5.55, 10.86, 50.77], [-3.27, 10.69, 49.47], [-3.26, 10.69, 46.68], [-5.54, 10.86, 45.38], [-3.26, 10.69, 42.23], [-5.54, 10.87, 40.93], [-5.54, 10.87, 38.14], [-3.26, 10.69, 36.84], [-5.55, 10.87, 33.69], [-3.26, 10.7, 32.4], [-3.23, 10.71, 29.63], [-5.51, 10.91, 28.35], [-9.15, 9.16, 50.77], [-6.86, 8.98, 49.47], [-6.86, 8.98, 46.68], [-9.14, 9.16, 45.38], [-6.86, 8.99, 42.23], [-9.14, 9.16, 40.93], [-9.14, 9.16, 38.14], [-6.86, 8.99, 36.84], [-9.15, 9.17, 33.69], [-6.86, 8.99, 32.4], [-6.8, 8.98, 29.62], [-9.08, 9.17, 28.37], [-2.35, 8.59, 50.77], [-0.07, 8.41, 49.47], [-0.06, 8.41, 46.68], [-2.34, 8.59, 45.38], [-0.06, 8.42, 42.23], [-2.34, 8.6, 40.93], [-2.34, 8.6, 38.14], [-0.06, 8.42, 36.84], [-2.35, 8.6, 33.69], [-0.06, 8.41, 32.4], [-0.1, 8.37, 29.62], [-2.39, 8.55, 28.36], [-5.95, 6.88, 50.77], [-3.66, 6.71, 49.47], [-3.66, 6.71, 46.68], [-5.94, 6.88, 45.38], [-3.66, 6.71, 42.23], [-5.94, 6.89, 40.93], [-5.94, 6.89, 38.14], [-3.66, 6.71, 36.84], [-5.95, 6.89, 33.69], [-3.67, 6.71, 32.43], [-3.71, 6.71, 29.68], [-5.93, 6.88, 28.26], [0.85, 6.31, 50.77], [3.13, 6.14, 49.47], [3.14, 6.14, 46.68], [0.86, 6.31, 45.38], [3.14, 6.14, 42.23], [0.86, 6.32, 40.93], [0.86, 6.32, 38.14], [3.14, 6.14, 36.84], [0.85, 6.32, 33.69], [3.13, 6.15, 32.39], [3.1, 6.14, 29.59], [0.82, 6.31, 28.24], [-2.75, 4.61, 50.77], [-0.47, 4.43, 49.47], [-0.46, 4.43, 46.68], [-2.74, 4.61, 45.38], [-0.46, 4.44, 42.23], [-2.74, 4.61, 40.93], [-2.74, 4.61, 38.14], [-0.46, 4.44, 36.84], [-2.75, 4.61, 33.69], [-0.46, 4.44, 32.38], [-0.48, 4.41, 29.57], [-2.81, 4.62, 28.38], [0.45, 2.33, 50.77], [-13.26, 13.53, 49.47], [-13.26, 13.53, 46.68], [0.46, 2.33, 45.38], [-13.26, 13.54, 42.23], [0.46, 2.34, 40.93], [0.46, 2.34, 38.14], [-13.26, 13.54, 36.84], [0.45, 2.34, 33.69], [-13.26, 13.53, 32.38], [-13.29, 13.53, 29.57], [0.42, 2.31, 28.25]], "relaxed_positions_A": [[-10.0, 13.85, 7.5], [-12.0, 12.82, 6.83], [-12.0, 11.4, 8.95], [-10.0, 15.54, 9.12], [-10.0, 14.2, 11.1], [-12.0, 12.9, 11.04], [-12.0, 11.38, 13.07], [-10.0, 15.51, 13.07], [-10.0, 14.22, 15.07], [-12.0, 12.93, 15.07], [-12.0, 11.38, 17.07], [-10.0, 15.51, 17.07], [-10.0, 14.22, 19.07], [-12.0, 12.93, 19.07], [-12.01, 11.37, 21.07], [-10.0, 15.49, 21.08], [-10.0, 14.23, 23.13], [-12.0, 12.93, 23.1], [-12.03, 11.02, 24.72], [-10.01, 15.32, 25.22], [-6.0, 8.16, 7.5], [-8.0, 7.14, 6.83], [-8.0, 5.71, 8.95], [-6.0, 9.85, 9.12], [-6.0, 8.52, 11.1], [-8.0, 7.21, 11.04], [-4.0, 11.38, 13.07], [-6.0, 9.83, 13.07], [-6.0, 8.53, 15.07], [-8.0, 7.24, 15.07], [-4.0, 11.38, 17.07], [-6.0, 9.83, 17.07], [-6.0, 8.53, 19.07], [-8.0, 7.24, 19.07], [-4.01, 11.37, 21.06], [-6.01, 9.8, 21.07], [-6.01, 8.53, 23.1], [-8.02, 7.24, 23.08], [-4.02, 10.99, 24.67], [-6.02, 9.62, 25.19], [-10.0, 8.16, 7.5], [-8.0, 12.82, 6.83], [-8.0, 11.4, 8.95], [-10.0, 9.85, 9.12], [-10.0, 8.52, 11.1], [-8.0, 12.9, 11.04], [-8.0, 11.38, 13.07], [-10.0, 9.83, 13.07], [-10.0, 8.53, 15.07], [-8.0, 12.93, 15.07], [-8.0, 11.38, 17.07], [-10.0, 9.83, 17.07], [-10.0, 8.53, 19.07], [-8.0, 12.93, 19.07], [-8.01, 11.37, 21.06], [-10.01, 9.81, 21.07], [-10.02, 8.55, 23.1], [-8.01, 12.92, 23.09], [-8.01, 10.99, 24.68], [-10.03, 9.65, 25.17], [-2.0, 8.16, 7.5], [-4.0, 7.14, 6.83], [-4.0, 5.71, 8.95], [-2.0, 9.85, 9.12], [-2.0, 8.52, 11.1], [-4.0, 7.21, 11.04], [-4.0, 5.69, 13.07], [-2.0, 9.83, 13.07], [-2.0, 8.53, 15.07], [-4.0, 7.24, 15.07], [-4.0, 5.69, 17.07], [-2.0, 9.83, 17.07], [-2.0, 8.53, 19.07], [-4.0, 7.24, 19.07], [-4.0, 5.69, 21.06], [-2.0, 9.81, 21.07], [-1.99, 8.55, 23.11], [-3.99, 7.25, 23.08], [-3.97, 5.32, 24.66], [-1.99, 9.68, 25.17], [-14.0, 13.85, 7.5], [-0.0, 1.45, 6.83], [0.0, 0.02, 8.95], [2.0, 4.16, 9.12], [-14.0, 14.2, 11.1], [0.0, 1.53, 11.04], [0.0, 0.0, 13.07], [2.0, 4.14, 13.07], [2.0, 2.84, 15.07], [0.0, 1.55, 15.07], [0.0, 0.0, 17.07], [2.0, 4.14, 17.07], [2.0, 2.84, 19.07], [0.0, 1.55, 19.07], [-12.0, 17.05, 21.06], [2.0, 4.12, 21.08], [2.0, 2.86, 23.13], [0.01, 1.54, 23.09], [-12.0, 16.69, 24.68], [2.01, 3.95, 25.22], [-2.0, 2.47, 7.5], [-0.0, 7.14, 6.83], [0.0, 5.71, 8.95], [-2.0, 4.16, 9.12], [-2.0, 2.83, 11.1], [0.0, 7.21, 11.04], [0.0, 5.69, 13.07], [-2.0, 4.14, 13.07], [-2.0, 2.84, 15.07], [0.0, 7.24, 15.07], [0.0, 5.69, 17.07], [-2.0, 4.14, 17.07], [-2.0, 2.84, 19.07], [0.0, 7.24, 19.07], [0.0, 5.69, 21.06], [-2.0, 4.12, 21.07], [-1.98, 2.85, 23.09], [0.01, 7.24, 23.09], [0.02, 5.33, 24.71], [-1.98, 3.95, 25.17], [-11.94, 15.41, 50.79], [-9.66, 15.24, 49.49], [-9.66, 15.24, 46.7], [-11.94, 15.41, 45.4], [-9.66, 15.24, 42.25], [-11.94, 15.42, 40.95], [-11.94, 15.42, 38.16], [-9.65, 15.24, 36.86], [-11.94, 15.42, 33.71], [-9.65, 15.24, 32.39], [-9.64, 15.24, 29.57], [-11.95, 15.43, 28.34], [-8.74, 13.14, 50.79], [-6.46, 12.96, 49.49], [-6.46, 12.96, 46.7], [-8.74, 13.14, 45.4], [-6.46, 12.97, 42.25], [-8.74, 13.14, 40.95], [-8.74, 13.14, 38.16], [-6.46, 12.97, 36.86], [-8.74, 13.15, 33.71], [-6.46, 12.97, 32.42], [-6.45, 12.99, 29.66], [-8.7, 13.14, 28.28], [-12.34, 11.43, 50.79], [-10.06, 11.25, 49.49], [-10.06, 11.25, 46.7], [-12.34, 11.43, 45.4], [-10.06, 11.26, 42.25], [-12.34, 11.44, 40.95], [-12.34, 11.44, 38.16], [-10.06, 11.26, 36.86], [-12.34, 11.44, 33.71], [-10.06, 11.27, 32.41], [-10.03, 11.29, 29.62], [-12.31, 11.46, 28.29], [-5.54, 10.86, 50.79], [-3.26, 10.69, 49.49], [-3.26, 10.69, 46.7], [-5.54, 10.86, 45.4], [-3.26, 10.69, 42.25], [-5.54, 10.87, 40.95], [-5.54, 10.87, 38.16], [-3.26, 10.69, 36.86], [-5.54, 10.87, 33.71], [-3.26, 10.7, 32.42], [-3.23, 10.71, 29.64], [-5.51, 10.91, 28.38], [-9.14, 9.16, 50.79], [-6.86, 8.98, 49.49], [-6.86, 8.98, 46.7], [-9.14, 9.16, 45.4], [-6.86, 8.99, 42.25], [-9.14, 9.16, 40.95], [-9.14, 9.16, 38.16], [-6.86, 8.98, 36.86], [-9.14, 9.16, 33.71], [-6.85, 8.98, 32.41], [-6.81, 8.98, 29.64], [-9.09, 9.17, 28.39], [-2.34, 8.59, 50.79], [-0.06, 8.41, 49.49], [-0.06, 8.41, 46.7], [-2.34, 8.59, 45.4], [-0.06, 8.42, 42.25], [-2.34, 8.59, 40.95], [-2.34, 8.59, 38.16], [-0.06, 8.42, 36.86], [-2.34, 8.6, 33.71], [-0.06, 8.41, 32.42], [-0.1, 8.38, 29.64], [-2.38, 8.56, 28.38], [-5.94, 6.88, 50.79], [-3.66, 6.7, 49.49], [-3.66, 6.7, 46.7], [-5.94, 6.88, 45.4], [-3.66, 6.71, 42.25], [-5.94, 6.89, 40.95], [-5.94, 6.89, 38.16], [-3.66, 6.71, 36.86], [-5.94, 6.89, 33.71], [-3.67, 6.71, 32.44], [-3.71, 6.71, 29.69], [-5.93, 6.88, 28.3], [0.86, 6.31, 50.79], [3.14, 6.14, 49.49], [3.14, 6.14, 46.7], [0.86, 6.31, 45.4], [3.14, 6.14, 42.25], [0.86, 6.32, 40.95], [0.86, 6.32, 38.16], [3.14, 6.14, 36.86], [0.86, 6.32, 33.71], [3.13, 6.15, 32.41], [3.11, 6.15, 29.62], [0.82, 6.31, 28.28], [-2.74, 4.61, 50.79], [-0.46, 4.43, 49.49], [-0.46, 4.43, 46.7], [-2.74, 4.61, 45.4], [-0.46, 4.44, 42.25], [-2.74, 4.61, 40.95], [-2.74, 4.61, 38.16], [-0.46, 4.43, 36.86], [-2.74, 4.61, 33.71], [-0.46, 4.44, 32.4], [-0.48, 4.42, 29.6], [-2.8, 4.62, 28.4], [0.46, 2.33, 50.79], [-13.26, 13.53, 49.49], [-13.26, 13.53, 46.7], [0.46, 2.33, 45.4], [-13.26, 13.54, 42.25], [0.46, 2.34, 40.95], [0.46, 2.34, 38.16], [-13.25, 13.54, 36.86], [0.46, 2.34, 33.71], [-13.26, 13.53, 32.4], [-13.29, 13.54, 29.6], [0.43, 2.31, 28.28]], "largest_force_eV_per_A": 0.014}, "run_times": ["structure search with the learned potential PET-MAD and D3 (240 atoms): 399 s on 16 vCPUs (AMD EPYC).", "r²SCAN+rVV10 potentials and edges of a bulk crystal in our DFT code, 2 runs (4 to 8 atoms): 5 to 8 s each on 16 vCPUs (AMD EPYC, Intel Xeon).", "HSE06 band edges of a bulk crystal in our DFT code, 2 runs (4 to 8 atoms): 7 to 14 s each on 16 vCPUs (AMD EPYC, Intel Xeon).", "r²SCAN+rVV10 relaxation of a slab in our DFT code, 5 runs (120 to 240 atoms): 46 to 666 s each on 16 vCPUs (AMD EPYC).", "r²SCAN+rVV10 single point of a slab in our DFT code, 2 runs (240 atoms): 295 to 513 s each on 60 vCPUs (AMD EPYC, Intel Xeon).", "r²SCAN+rVV10 single point of a slab in our DFT code, 3 runs (120 atoms): 71 to 257 s each on 16 vCPUs (AMD EPYC)."]}